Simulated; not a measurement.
{"series": "Thermal ALD on IrSi(011) with SiH3Cl", "what_changes": "the metal's precursor", "about": "These values are gathered from the members' own records, and the series may have further members that aren't given here. A pair of members is compared in the methods that have both. The methods disagree on it if two put it in opposite orders, each by more than any stated margin, and it's otherwise too close to tell if one is within that margin. Signs are counted likewise. A percentage is null where the mean size is within the margin. Agreement between methods doesn't show that they're right.", "quantities": [{"quantity": "the lowest temperature at which the film grows, limited or not, in K"}, {"quantity": "the lowest temperature at which the precursor by itself goes on depositing its metal, or a carbide, nitride, oxide or phosphide of it, in K", "methods_and_checks": ["Our own mean-field simulations of thermal ALD on one face of the film, every 25 °C from 50 to 650 °C, with rate constants from plane-wave DFT: rev-vdW-DF2's structures and vibrations, and each functional's single points. Doses are 10 Pa of the precursor for 2 s and 100 Pa of each co-reactant for 10 s. optB88-vdW is close kin to rev-vdW-DF2, and RPBE has no dispersion, which can give a molecule a false barrier to landing. The model has only the film's own surface and buries free carbon only where a quantity says so, so it can miss the decomposition that ends a real window. It assumes that by-products never return, so that an uphill cycle can run, that a dose of Si or B limits itself, and that just one layer of a compound film can react in a cycle, and mixes freely. It also assumes that H and a co-reactant's own species don't crowd the precursor's, though in DFT's layers they do. Many windows rest on that, so a note gives rev-vdW-DF2's value with shared crowding where it differs. Each cycle has its own list of steps, whose choice can change a carbon-bearing precursor's growth hundreds of times, and decide whether there is any. A full layer can jam, since a step's products need their whole size in it, which can give a false lack of growth. Growth can be very sensitive to those sizes: making one residue 7% smaller cut one cycle's a hundredfold, and giving fragments that differ only in H their own sizes, in place of one, moved some onsets by over 200 K, in several functionals alike. Growth counts as the film's where it's near its composition, the precursor doesn't go on depositing with its residues, and no one foreign solid stays favoured, with over one atom a nm² of its foreign elements on the face, through all the doses (in unlimited growth, the precursor's) of the last cycle, or of most of the last ones where they swing. One usually is after some dose, so a real film may be impure. Growth doesn't count as self-limited where a longer dose of the precursor, or of a co-reactant with Al or Zn, was found to raise the deposit steeply, to several layers. All four functionals put every checked deposition from a halide, a carbonyl or RuO4 too far uphill, by about half of its enthalpy's mean size, so a lack of growth, or etching, may be false even where they agree. This model missed our pass mark against published processes (70% of each outcome right, and temperatures within 50 K, better than guessing their median and 75% in order). So did an earlier version, whose cases guided its changes. It ran at its own doses, on flat faces, and is fitted to no case, but wasn't built blind to any. Growth counted, self-limited or not, at any temperature that the paper tried, unless one foreign solid stayed favoured. The figures are rev-vdW-DF2's. Its new cases are too few for a pass. Of 6 processes that grew the metal, it grew it in 3, but all of those are just old cases with one more dose. In 6 that grew an oxide or a nitride, it grew no metal, but nothing else either. For 7 precursors, its temperatures of decomposition were a mean 219 K from the published ones (42% of the absolute temperature; +162 K with its sign), or 120 K (23%; +40 K) if their carbon can become graphite, against 85 K for guessing their median. Many of the published ones are only upper bounds, and one is disputed. On the old cases, which are no test of the changes, it grew the metal in 19 of the 24 that did (RPBE in 4, and rev-vdW-DF2 in 2 if every adsorbate crowds every other), and wrongly in 3 of the 11 that didn't. It was off by 78 K (16%; +58 K) in 18 lowest reported temperatures of growth, against 47 K for guessing, and by 267 K (50%; +255 K) in 8 of decomposition, or 126 K (24%; +37 K) with graphite, against 86 K. Temperatures outside 50 to 650 °C count as those ends, and without graphite 9 of the 15 precursors didn't decompose below 650 °C. Most of the processes that grew the metal burn the ligands of Ru, Rh or Ir, and none confirms the model's growth from a chloride, or of a silicide or an aluminide. The model also missed our pass mark on published processes for Co, Cu, Ni, Pt, W and four nitrides, with no silicide or aluminide among them. They were listed beforehand, but the model was then changed after runs on closely related cycles, and a few weren't calculated. In rev-vdW-DF2 it grew the metal in 13 of 15 that did (7 if every adsorbate crowds every other, and 4 in RPBE), though two of those were only a Cu precursor's own decomposition. The count stayed at 13 until more of nitrogen's steps were added, which made it 14, but that came after these results had been seen, so the gain is no test. It grew the metal in just 2 of 12 more that had been set aside as poorer tests. It grew a conducting nitride in 2 of 10 that did, and only from 450 °C. Of 28 that gave an oxide, another nitride or nothing, it wrongly grew the conductor in 11 (4 with that crowding), and nothing in 14. With O₂ or O₃ as the only co-reactant, all 12 processes of Co, Cu, Ni and W really gave oxides, but it gave the metal in 7. It was off by a mean 122 K (23% of the absolute temperature; +89 K with its sign) in 11 lowest reported temperatures of growth, most of all on the nitrides, against 79 K for guessing their median. In 11 temperatures of decomposition, many only bounds and none on Cu or Ni, it was off by 264 K (51%; +264 K), or 135 K (26%; +84 K) with graphite, against 66 K. Those figures count as 650 °C the 2 that didn't grow below that, and the 7 that didn't decompose (1 with graphite)."], "members": [{"member": "Ir(C2H4)2Cp", "note": "No temperature can be given in RPBE. Any metal from the precursor by itself grows at this compound face's rates, though it would soon cover the face, so such growth may be false. The precursor's carbon has no sink in the model's main runs, so any that stays shuts the face, and limits the growth by assumption. A lack of deposition by the precursor alone, or a window's upper end, is therefore no sign that it's stable. In the other limit, if its carbon can also become graphite with no barrier, which may be too easy, the precursor alone first goes on depositing at 400 °C in rev-vdW-DF2. Only bare C atoms and chains become graphite, so any other fragments can jam the face, and delay that by over 100 K."}, {"member": "Ir(CH2CHCH2)(CO)3", "note": "Any metal from the precursor by itself grows at this compound face's rates, though it would soon cover the face, so such growth may be false. The precursor's carbon has no sink in the model's main runs, so any that stays shuts the face, and limits the growth by assumption. A lack of deposition by the precursor alone, or a window's upper end, is therefore no sign that it's stable. In the other limit, if its carbon can also become graphite with no barrier, which may be too easy, the precursor alone first goes on depositing at 225 °C in rev-vdW-DF2. Only bare C atoms and chains become graphite, so any other fragments can jam the face, and delay that by over 100 K."}, {"member": "Ir(CH2CHCH2)3", "note": "No temperature can be given in RPBE. Any metal from the precursor by itself grows at this compound face's rates, though it would soon cover the face, so such growth may be false. The precursor's carbon has no sink in the model's main runs, so any that stays shuts the face, and limits the growth by assumption. A lack of deposition by the precursor alone, or a window's upper end, is therefore no sign that it's stable. In the other limit, if its carbon can also become graphite with no barrier, which may be too easy, the precursor alone first goes on depositing at 225 °C in rev-vdW-DF2. Only bare C atoms and chains become graphite, so any other fragments can jam the face, and delay that by over 100 K."}, {"member": "Ir(EtCp)(cod)", "note": "No temperature can be given in rev-vdW-DF2, r²SCAN+rVV10 and RPBE. Any metal from the precursor by itself grows at this compound face's rates, though it would soon cover the face, so such growth may be false. The precursor's carbon has no sink in the model's main runs, so any that stays shuts the face, and limits the growth by assumption. A lack of deposition by the precursor alone, or a window's upper end, is therefore no sign that it's stable. In the other limit, if its carbon can also become graphite with no barrier, which may be too easy, the precursor alone first goes on depositing at 500 °C in rev-vdW-DF2. Only bare C atoms and chains become graphite, so any other fragments can jam the face, and delay that by over 100 K."}, {"member": "Ir(Me-amd)(CO)2", "note": "Any metal from the precursor by itself grows at this compound face's rates, though it would soon cover the face, so such growth may be false. As the precursor lands, a ligand already lets go of much of its hold on the metal, so its binding includes that, and its first barriers aren't those of the whole molecule. Whether a search finds such a form is partly chance, and can make similar precursors' binding differ by over 2 eV. The precursor's carbon has no sink in the model's main runs, so any that stays shuts the face, and limits the growth by assumption. A lack of deposition by the precursor alone, or a window's upper end, is therefore no sign that it's stable. In the other limit, if its carbon can also become graphite with no barrier, which may be too easy, the precursor alone first goes on depositing at 225 °C in rev-vdW-DF2. Only bare C atoms and chains become graphite, so any other fragments can jam the face, and delay that by over 100 K.", "r²SCAN+rVV10": 573.0, "optB88-vdW": 448.0, "RPBE": 448.0}, {"member": "Ir(acac)(CO)2", "note": "No temperature can be given in r²SCAN+rVV10, optB88-vdW and RPBE. With shared crowding, 873 K. Any metal from the precursor by itself grows at this compound face's rates, though it would soon cover the face, so such growth may be false. As the precursor lands, a ligand already lets go of much of its hold on the metal, so its binding includes that, and its first barriers aren't those of the whole molecule. Whether a search finds such a form is partly chance, and can make similar precursors' binding differ by over 2 eV. The precursor's carbon has no sink in the model's main runs, so any that stays shuts the face, and limits the growth by assumption. A lack of deposition by the precursor alone, or a window's upper end, is therefore no sign that it's stable. In the other limit, if its carbon can also become graphite with no barrier, which may be too easy, the precursor alone first goes on depositing at 550 °C in rev-vdW-DF2. Only bare C atoms and chains become graphite, so any other fragments can jam the face, and delay that by over 100 K. Near or below the simulated amounts of O*, DFT's layers rebuild the face or react, so their saturation is unsure, and a real face may go on reacting.", "rev-vdW-DF2": 823.0}, {"member": "Ir(acac)3", "note": "No temperature can be given in RPBE. Any metal from the precursor by itself grows at this compound face's rates, though it would soon cover the face, so such growth may be false. The precursor's carbon has no sink in the model's main runs, so any that stays shuts the face, and limits the growth by assumption. A lack of deposition by the precursor alone, or a window's upper end, is therefore no sign that it's stable. In the other limit, if its carbon can also become graphite with no barrier, which may be too easy, the precursor alone first goes on depositing at 250 °C in rev-vdW-DF2. Only bare C atoms and chains become graphite, so any other fragments can jam the face, and delay that by over 100 K.", "r²SCAN+rVV10": 598.0, "optB88-vdW": 623.0}, {"member": "IrCl(CO)3", "note": "Any metal from the precursor by itself grows at this compound face's rates, though it would soon cover the face, so such growth may be false. The precursor's carbon has no sink in the model's main runs, so any that stays shuts the face, and limits the growth by assumption. A lack of deposition by the precursor alone, or a window's upper end, is therefore no sign that it's stable. In the other limit, if its carbon can also become graphite with no barrier, which may be too easy, the precursor alone first goes on depositing at 325 °C in rev-vdW-DF2. Only bare C atoms and chains become graphite, so any other fragments can jam the face, and delay that by over 100 K. ", "rev-vdW-DF2": 598.0, "r²SCAN+rVV10": 623.0, "optB88-vdW": 623.0, "RPBE": 673.0}, {"member": "IrCl3", "note": "Any metal from the precursor by itself grows at this compound face's rates, though it would soon cover the face, so such growth may be false. In rev-vdW-DF2, if it is as volatile as IrI3, IrCl3's dose is over 10,000 times its vapour pressure at 50 to 600 °C, so it would probably just condense there. The model doesn't let it, so any growth there may be false. Near or below the simulated amounts of Cl*, DFT's layers rebuild the face or react, so their saturation is unsure, and a real face may go on reacting.", "rev-vdW-DF2": 448.0, "RPBE": 373.0}, {"member": "IrCp(CO)2", "note": "With shared crowding, 673 K. Any metal from the precursor by itself grows at this compound face's rates, though it would soon cover the face, so such growth may be false. As the precursor lands, a ligand already lets go of much of its hold on the metal, so its binding includes that, and its first barriers aren't those of the whole molecule. Whether a search finds such a form is partly chance, and can make similar precursors' binding differ by over 2 eV. The precursor's carbon has no sink in the model's main runs, so any that stays shuts the face, and limits the growth by assumption. A lack of deposition by the precursor alone, or a window's upper end, is therefore no sign that it's stable. In the other limit, if its carbon can also become graphite with no barrier, which may be too easy, the precursor alone first goes on depositing at 350 °C in rev-vdW-DF2. Only bare C atoms and chains become graphite, so any other fragments can jam the face, and delay that by over 100 K.", "rev-vdW-DF2": 648.0, "optB88-vdW": 648.0}, {"member": "IrF6", "note": "None up to 923 K in rev-vdW-DF2, r²SCAN+rVV10, optB88-vdW and RPBE. Near or below the simulated amounts of F*, DFT's layers rebuild the face or react, so their saturation is unsure, and a real face may go on reacting."}, {"member": "IrH(PF3)4", "note": "None up to 923 K in RPBE. With shared crowding, 873 K. Any metal from the precursor by itself grows at this compound face's rates, though it would soon cover the face, so such growth may be false. Near or below the simulated amounts of P*, DFT's layers rebuild the face or react, so their saturation is unsure, and a real face may go on reacting.", "rev-vdW-DF2": 898.0, "r²SCAN+rVV10": 923.0, "optB88-vdW": 873.0}]}, {"quantity": "the lowest temperature at which one dose of the precursor by itself leaves a C atom a nm² in broken ligands, in K", "methods_and_checks": ["Our own mean-field simulations of thermal ALD on one face of the film, every 25 °C from 50 to 650 °C, with rate constants from plane-wave DFT: rev-vdW-DF2's structures and vibrations, and each functional's single points. Doses are 10 Pa of the precursor for 2 s and 100 Pa of each co-reactant for 10 s. optB88-vdW is close kin to rev-vdW-DF2, and RPBE has no dispersion, which can give a molecule a false barrier to landing. The model has only the film's own surface and buries free carbon only where a quantity says so, so it can miss the decomposition that ends a real window. It assumes that by-products never return, so that an uphill cycle can run, that a dose of Si or B limits itself, and that just one layer of a compound film can react in a cycle, and mixes freely. It also assumes that H and a co-reactant's own species don't crowd the precursor's, though in DFT's layers they do. Many windows rest on that, so a note gives rev-vdW-DF2's value with shared crowding where it differs. Each cycle has its own list of steps, whose choice can change a carbon-bearing precursor's growth hundreds of times, and decide whether there is any. A full layer can jam, since a step's products need their whole size in it, which can give a false lack of growth. Growth can be very sensitive to those sizes: making one residue 7% smaller cut one cycle's a hundredfold, and giving fragments that differ only in H their own sizes, in place of one, moved some onsets by over 200 K, in several functionals alike. Growth counts as the film's where it's near its composition, the precursor doesn't go on depositing with its residues, and no one foreign solid stays favoured, with over one atom a nm² of its foreign elements on the face, through all the doses (in unlimited growth, the precursor's) of the last cycle, or of most of the last ones where they swing. One usually is after some dose, so a real film may be impure. Growth doesn't count as self-limited where a longer dose of the precursor, or of a co-reactant with Al or Zn, was found to raise the deposit steeply, to several layers. All four functionals put every checked deposition from a halide, a carbonyl or RuO4 too far uphill, by about half of its enthalpy's mean size, so a lack of growth, or etching, may be false even where they agree. This model missed our pass mark against published processes (70% of each outcome right, and temperatures within 50 K, better than guessing their median and 75% in order). So did an earlier version, whose cases guided its changes. It ran at its own doses, on flat faces, and is fitted to no case, but wasn't built blind to any. Growth counted, self-limited or not, at any temperature that the paper tried, unless one foreign solid stayed favoured. The figures are rev-vdW-DF2's. Its new cases are too few for a pass. Of 6 processes that grew the metal, it grew it in 3, but all of those are just old cases with one more dose. In 6 that grew an oxide or a nitride, it grew no metal, but nothing else either. For 7 precursors, its temperatures of decomposition were a mean 219 K from the published ones (42% of the absolute temperature; +162 K with its sign), or 120 K (23%; +40 K) if their carbon can become graphite, against 85 K for guessing their median. Many of the published ones are only upper bounds, and one is disputed. On the old cases, which are no test of the changes, it grew the metal in 19 of the 24 that did (RPBE in 4, and rev-vdW-DF2 in 2 if every adsorbate crowds every other), and wrongly in 3 of the 11 that didn't. It was off by 78 K (16%; +58 K) in 18 lowest reported temperatures of growth, against 47 K for guessing, and by 267 K (50%; +255 K) in 8 of decomposition, or 126 K (24%; +37 K) with graphite, against 86 K. Temperatures outside 50 to 650 °C count as those ends, and without graphite 9 of the 15 precursors didn't decompose below 650 °C. Most of the processes that grew the metal burn the ligands of Ru, Rh or Ir, and none confirms the model's growth from a chloride, or of a silicide or an aluminide. The model also missed our pass mark on published processes for Co, Cu, Ni, Pt, W and four nitrides, with no silicide or aluminide among them. They were listed beforehand, but the model was then changed after runs on closely related cycles, and a few weren't calculated. In rev-vdW-DF2 it grew the metal in 13 of 15 that did (7 if every adsorbate crowds every other, and 4 in RPBE), though two of those were only a Cu precursor's own decomposition. The count stayed at 13 until more of nitrogen's steps were added, which made it 14, but that came after these results had been seen, so the gain is no test. It grew the metal in just 2 of 12 more that had been set aside as poorer tests. It grew a conducting nitride in 2 of 10 that did, and only from 450 °C. Of 28 that gave an oxide, another nitride or nothing, it wrongly grew the conductor in 11 (4 with that crowding), and nothing in 14. With O₂ or O₃ as the only co-reactant, all 12 processes of Co, Cu, Ni and W really gave oxides, but it gave the metal in 7. It was off by a mean 122 K (23% of the absolute temperature; +89 K with its sign) in 11 lowest reported temperatures of growth, most of all on the nitrides, against 79 K for guessing their median. In 11 temperatures of decomposition, many only bounds and none on Cu or Ni, it was off by 264 K (51%; +264 K), or 135 K (26%; +84 K) with graphite, against 66 K. Those figures count as 650 °C the 2 that didn't grow below that, and the 7 that didn't decompose (1 with graphite)."], "members": [{"member": "Ir(C2H4)2Cp", "note": "None up to 923 K in RPBE. Perhaps lower in r²SCAN+rVV10. Any metal from the precursor by itself grows at this compound face's rates, though it would soon cover the face, so such growth may be false. The precursor's carbon has no sink in the model's main runs, so any that stays shuts the face, and limits the growth by assumption. A lack of deposition by the precursor alone, or a window's upper end, is therefore no sign that it's stable. In the other limit, if its carbon can also become graphite with no barrier, which may be too easy, the precursor alone first goes on depositing at 400 °C in rev-vdW-DF2. Only bare C atoms and chains become graphite, so any other fragments can jam the face, and delay that by over 100 K.", "r²SCAN+rVV10": 323.0}, {"member": "Ir(CH2CHCH2)(CO)3", "note": "Perhaps lower in rev-vdW-DF2, r²SCAN+rVV10, optB88-vdW and RPBE. Any metal from the precursor by itself grows at this compound face's rates, though it would soon cover the face, so such growth may be false. The precursor's carbon has no sink in the model's main runs, so any that stays shuts the face, and limits the growth by assumption. A lack of deposition by the precursor alone, or a window's upper end, is therefore no sign that it's stable. In the other limit, if its carbon can also become graphite with no barrier, which may be too easy, the precursor alone first goes on depositing at 225 °C in rev-vdW-DF2. Only bare C atoms and chains become graphite, so any other fragments can jam the face, and delay that by over 100 K.", "rev-vdW-DF2": 323.0, "r²SCAN+rVV10": 323.0, "optB88-vdW": 323.0, "RPBE": 323.0}, {"member": "Ir(CH2CHCH2)3", "note": "None up to 923 K in RPBE. Perhaps lower in rev-vdW-DF2, r²SCAN+rVV10 and optB88-vdW. With shared crowding, 348 K. Any metal from the precursor by itself grows at this compound face's rates, though it would soon cover the face, so such growth may be false. The precursor's carbon has no sink in the model's main runs, so any that stays shuts the face, and limits the growth by assumption. A lack of deposition by the precursor alone, or a window's upper end, is therefore no sign that it's stable. In the other limit, if its carbon can also become graphite with no barrier, which may be too easy, the precursor alone first goes on depositing at 225 °C in rev-vdW-DF2. Only bare C atoms and chains become graphite, so any other fragments can jam the face, and delay that by over 100 K.", "rev-vdW-DF2": 323.0, "r²SCAN+rVV10": 323.0, "optB88-vdW": 323.0}, {"member": "Ir(EtCp)(cod)", "note": "None up to 923 K in RPBE. Perhaps lower in rev-vdW-DF2, r²SCAN+rVV10 and optB88-vdW. Any metal from the precursor by itself grows at this compound face's rates, though it would soon cover the face, so such growth may be false. The precursor's carbon has no sink in the model's main runs, so any that stays shuts the face, and limits the growth by assumption. A lack of deposition by the precursor alone, or a window's upper end, is therefore no sign that it's stable. In the other limit, if its carbon can also become graphite with no barrier, which may be too easy, the precursor alone first goes on depositing at 500 °C in rev-vdW-DF2. Only bare C atoms and chains become graphite, so any other fragments can jam the face, and delay that by over 100 K.", "rev-vdW-DF2": 323.0, "r²SCAN+rVV10": 323.0, "optB88-vdW": 323.0}, {"member": "Ir(Me-amd)(CO)2", "note": "Perhaps lower in rev-vdW-DF2, r²SCAN+rVV10 and optB88-vdW. Any metal from the precursor by itself grows at this compound face's rates, though it would soon cover the face, so such growth may be false. As the precursor lands, a ligand already lets go of much of its hold on the metal, so its binding includes that, and its first barriers aren't those of the whole molecule. Whether a search finds such a form is partly chance, and can make similar precursors' binding differ by over 2 eV. The precursor's carbon has no sink in the model's main runs, so any that stays shuts the face, and limits the growth by assumption. A lack of deposition by the precursor alone, or a window's upper end, is therefore no sign that it's stable. In the other limit, if its carbon can also become graphite with no barrier, which may be too easy, the precursor alone first goes on depositing at 225 °C in rev-vdW-DF2. Only bare C atoms and chains become graphite, so any other fragments can jam the face, and delay that by over 100 K.", "rev-vdW-DF2": 323.0, "r²SCAN+rVV10": 323.0, "optB88-vdW": 323.0, "RPBE": 373.0}, {"member": "Ir(acac)(CO)2", "note": "Perhaps lower in rev-vdW-DF2, r²SCAN+rVV10, optB88-vdW and RPBE. Any metal from the precursor by itself grows at this compound face's rates, though it would soon cover the face, so such growth may be false. As the precursor lands, a ligand already lets go of much of its hold on the metal, so its binding includes that, and its first barriers aren't those of the whole molecule. Whether a search finds such a form is partly chance, and can make similar precursors' binding differ by over 2 eV. The precursor's carbon has no sink in the model's main runs, so any that stays shuts the face, and limits the growth by assumption. A lack of deposition by the precursor alone, or a window's upper end, is therefore no sign that it's stable. In the other limit, if its carbon can also become graphite with no barrier, which may be too easy, the precursor alone first goes on depositing at 550 °C in rev-vdW-DF2. Only bare C atoms and chains become graphite, so any other fragments can jam the face, and delay that by over 100 K. Near or below the simulated amounts of O*, DFT's layers rebuild the face or react, so their saturation is unsure, and a real face may go on reacting.", "rev-vdW-DF2": 323.0, "r²SCAN+rVV10": 323.0, "optB88-vdW": 323.0, "RPBE": 323.0}, {"member": "Ir(acac)3", "note": "None up to 923 K in RPBE. Any metal from the precursor by itself grows at this compound face's rates, though it would soon cover the face, so such growth may be false. The precursor's carbon has no sink in the model's main runs, so any that stays shuts the face, and limits the growth by assumption. A lack of deposition by the precursor alone, or a window's upper end, is therefore no sign that it's stable. In the other limit, if its carbon can also become graphite with no barrier, which may be too easy, the precursor alone first goes on depositing at 250 °C in rev-vdW-DF2. Only bare C atoms and chains become graphite, so any other fragments can jam the face, and delay that by over 100 K.", "rev-vdW-DF2": 373.0, "r²SCAN+rVV10": 348.0, "optB88-vdW": 423.0}, {"member": "IrCl(CO)3", "note": "None up to 923 K in rev-vdW-DF2, r²SCAN+rVV10, optB88-vdW and RPBE. Any metal from the precursor by itself grows at this compound face's rates, though it would soon cover the face, so such growth may be false. The precursor's carbon has no sink in the model's main runs, so any that stays shuts the face, and limits the growth by assumption. A lack of deposition by the precursor alone, or a window's upper end, is therefore no sign that it's stable. In the other limit, if its carbon can also become graphite with no barrier, which may be too easy, the precursor alone first goes on depositing at 325 °C in rev-vdW-DF2. Only bare C atoms and chains become graphite, so any other fragments can jam the face, and delay that by over 100 K. "}, {"member": "IrCp(CO)2", "note": "Perhaps lower in rev-vdW-DF2, r²SCAN+rVV10 and optB88-vdW. Any metal from the precursor by itself grows at this compound face's rates, though it would soon cover the face, so such growth may be false. As the precursor lands, a ligand already lets go of much of its hold on the metal, so its binding includes that, and its first barriers aren't those of the whole molecule. Whether a search finds such a form is partly chance, and can make similar precursors' binding differ by over 2 eV. The precursor's carbon has no sink in the model's main runs, so any that stays shuts the face, and limits the growth by assumption. A lack of deposition by the precursor alone, or a window's upper end, is therefore no sign that it's stable. In the other limit, if its carbon can also become graphite with no barrier, which may be too easy, the precursor alone first goes on depositing at 350 °C in rev-vdW-DF2. Only bare C atoms and chains become graphite, so any other fragments can jam the face, and delay that by over 100 K.", "rev-vdW-DF2": 323.0, "r²SCAN+rVV10": 323.0, "optB88-vdW": 323.0, "RPBE": 348.0}]}, {"quantity": "the lowest temperature at which the precursor by itself goes on depositing if its carbon can also become graphite with no barrier, in K", "methods_and_checks": ["Our own mean-field simulations of thermal ALD on one face of the film, every 25 °C from 50 to 650 °C, with rate constants from plane-wave DFT: rev-vdW-DF2's structures and vibrations, and each functional's single points. Doses are 10 Pa of the precursor for 2 s and 100 Pa of each co-reactant for 10 s. optB88-vdW is close kin to rev-vdW-DF2, and RPBE has no dispersion, which can give a molecule a false barrier to landing. The model has only the film's own surface and buries free carbon only where a quantity says so, so it can miss the decomposition that ends a real window. It assumes that by-products never return, so that an uphill cycle can run, that a dose of Si or B limits itself, and that just one layer of a compound film can react in a cycle, and mixes freely. It also assumes that H and a co-reactant's own species don't crowd the precursor's, though in DFT's layers they do. Many windows rest on that, so a note gives rev-vdW-DF2's value with shared crowding where it differs. Each cycle has its own list of steps, whose choice can change a carbon-bearing precursor's growth hundreds of times, and decide whether there is any. A full layer can jam, since a step's products need their whole size in it, which can give a false lack of growth. Growth can be very sensitive to those sizes: making one residue 7% smaller cut one cycle's a hundredfold, and giving fragments that differ only in H their own sizes, in place of one, moved some onsets by over 200 K, in several functionals alike. Growth counts as the film's where it's near its composition, the precursor doesn't go on depositing with its residues, and no one foreign solid stays favoured, with over one atom a nm² of its foreign elements on the face, through all the doses (in unlimited growth, the precursor's) of the last cycle, or of most of the last ones where they swing. One usually is after some dose, so a real film may be impure. Growth doesn't count as self-limited where a longer dose of the precursor, or of a co-reactant with Al or Zn, was found to raise the deposit steeply, to several layers. All four functionals put every checked deposition from a halide, a carbonyl or RuO4 too far uphill, by about half of its enthalpy's mean size, so a lack of growth, or etching, may be false even where they agree. This model missed our pass mark against published processes (70% of each outcome right, and temperatures within 50 K, better than guessing their median and 75% in order). So did an earlier version, whose cases guided its changes. It ran at its own doses, on flat faces, and is fitted to no case, but wasn't built blind to any. Growth counted, self-limited or not, at any temperature that the paper tried, unless one foreign solid stayed favoured. The figures are rev-vdW-DF2's. Its new cases are too few for a pass. Of 6 processes that grew the metal, it grew it in 3, but all of those are just old cases with one more dose. In 6 that grew an oxide or a nitride, it grew no metal, but nothing else either. For 7 precursors, its temperatures of decomposition were a mean 219 K from the published ones (42% of the absolute temperature; +162 K with its sign), or 120 K (23%; +40 K) if their carbon can become graphite, against 85 K for guessing their median. Many of the published ones are only upper bounds, and one is disputed. On the old cases, which are no test of the changes, it grew the metal in 19 of the 24 that did (RPBE in 4, and rev-vdW-DF2 in 2 if every adsorbate crowds every other), and wrongly in 3 of the 11 that didn't. It was off by 78 K (16%; +58 K) in 18 lowest reported temperatures of growth, against 47 K for guessing, and by 267 K (50%; +255 K) in 8 of decomposition, or 126 K (24%; +37 K) with graphite, against 86 K. Temperatures outside 50 to 650 °C count as those ends, and without graphite 9 of the 15 precursors didn't decompose below 650 °C. Most of the processes that grew the metal burn the ligands of Ru, Rh or Ir, and none confirms the model's growth from a chloride, or of a silicide or an aluminide. The model also missed our pass mark on published processes for Co, Cu, Ni, Pt, W and four nitrides, with no silicide or aluminide among them. They were listed beforehand, but the model was then changed after runs on closely related cycles, and a few weren't calculated. In rev-vdW-DF2 it grew the metal in 13 of 15 that did (7 if every adsorbate crowds every other, and 4 in RPBE), though two of those were only a Cu precursor's own decomposition. The count stayed at 13 until more of nitrogen's steps were added, which made it 14, but that came after these results had been seen, so the gain is no test. It grew the metal in just 2 of 12 more that had been set aside as poorer tests. It grew a conducting nitride in 2 of 10 that did, and only from 450 °C. Of 28 that gave an oxide, another nitride or nothing, it wrongly grew the conductor in 11 (4 with that crowding), and nothing in 14. With O₂ or O₃ as the only co-reactant, all 12 processes of Co, Cu, Ni and W really gave oxides, but it gave the metal in 7. It was off by a mean 122 K (23% of the absolute temperature; +89 K with its sign) in 11 lowest reported temperatures of growth, most of all on the nitrides, against 79 K for guessing their median. In 11 temperatures of decomposition, many only bounds and none on Cu or Ni, it was off by 264 K (51%; +264 K), or 135 K (26%; +84 K) with graphite, against 66 K. Those figures count as 650 °C the 2 that didn't grow below that, and the 7 that didn't decompose (1 with graphite)."], "members": [{"member": "Ir(C2H4)2Cp", "note": "No temperature can be given in RPBE. Any metal from the precursor by itself grows at this compound face's rates, though it would soon cover the face, so such growth may be false. The precursor's carbon has no sink in the model's main runs, so any that stays shuts the face, and limits the growth by assumption. A lack of deposition by the precursor alone, or a window's upper end, is therefore no sign that it's stable. In the other limit, if its carbon can also become graphite with no barrier, which may be too easy, the precursor alone first goes on depositing at 400 °C in rev-vdW-DF2. Only bare C atoms and chains become graphite, so any other fragments can jam the face, and delay that by over 100 K.", "rev-vdW-DF2": 673.0, "optB88-vdW": 673.0}, {"member": "Ir(CH2CHCH2)(CO)3", "note": "Any metal from the precursor by itself grows at this compound face's rates, though it would soon cover the face, so such growth may be false. The precursor's carbon has no sink in the model's main runs, so any that stays shuts the face, and limits the growth by assumption. A lack of deposition by the precursor alone, or a window's upper end, is therefore no sign that it's stable. In the other limit, if its carbon can also become graphite with no barrier, which may be too easy, the precursor alone first goes on depositing at 225 °C in rev-vdW-DF2. Only bare C atoms and chains become graphite, so any other fragments can jam the face, and delay that by over 100 K."}, {"member": "Ir(CH2CHCH2)3", "note": "No temperature can be given in RPBE. Any metal from the precursor by itself grows at this compound face's rates, though it would soon cover the face, so such growth may be false. The precursor's carbon has no sink in the model's main runs, so any that stays shuts the face, and limits the growth by assumption. A lack of deposition by the precursor alone, or a window's upper end, is therefore no sign that it's stable. In the other limit, if its carbon can also become graphite with no barrier, which may be too easy, the precursor alone first goes on depositing at 225 °C in rev-vdW-DF2. Only bare C atoms and chains become graphite, so any other fragments can jam the face, and delay that by over 100 K."}, {"member": "Ir(EtCp)(cod)", "note": "No temperature can be given in RPBE. Any metal from the precursor by itself grows at this compound face's rates, though it would soon cover the face, so such growth may be false. The precursor's carbon has no sink in the model's main runs, so any that stays shuts the face, and limits the growth by assumption. A lack of deposition by the precursor alone, or a window's upper end, is therefore no sign that it's stable. In the other limit, if its carbon can also become graphite with no barrier, which may be too easy, the precursor alone first goes on depositing at 500 °C in rev-vdW-DF2. Only bare C atoms and chains become graphite, so any other fragments can jam the face, and delay that by over 100 K.", "rev-vdW-DF2": 773.0, "optB88-vdW": 773.0}, {"member": "Ir(Me-amd)(CO)2", "note": "Any metal from the precursor by itself grows at this compound face's rates, though it would soon cover the face, so such growth may be false. As the precursor lands, a ligand already lets go of much of its hold on the metal, so its binding includes that, and its first barriers aren't those of the whole molecule. Whether a search finds such a form is partly chance, and can make similar precursors' binding differ by over 2 eV. The precursor's carbon has no sink in the model's main runs, so any that stays shuts the face, and limits the growth by assumption. A lack of deposition by the precursor alone, or a window's upper end, is therefore no sign that it's stable. In the other limit, if its carbon can also become graphite with no barrier, which may be too easy, the precursor alone first goes on depositing at 225 °C in rev-vdW-DF2. Only bare C atoms and chains become graphite, so any other fragments can jam the face, and delay that by over 100 K.", "r²SCAN+rVV10": 573.0, "optB88-vdW": 448.0, "RPBE": 448.0}, {"member": "Ir(acac)(CO)2", "note": "No temperature can be given in r²SCAN+rVV10, optB88-vdW and RPBE. With shared crowding, 873 K. Any metal from the precursor by itself grows at this compound face's rates, though it would soon cover the face, so such growth may be false. As the precursor lands, a ligand already lets go of much of its hold on the metal, so its binding includes that, and its first barriers aren't those of the whole molecule. Whether a search finds such a form is partly chance, and can make similar precursors' binding differ by over 2 eV. The precursor's carbon has no sink in the model's main runs, so any that stays shuts the face, and limits the growth by assumption. A lack of deposition by the precursor alone, or a window's upper end, is therefore no sign that it's stable. In the other limit, if its carbon can also become graphite with no barrier, which may be too easy, the precursor alone first goes on depositing at 550 °C in rev-vdW-DF2. Only bare C atoms and chains become graphite, so any other fragments can jam the face, and delay that by over 100 K. Near or below the simulated amounts of O*, DFT's layers rebuild the face or react, so their saturation is unsure, and a real face may go on reacting.", "rev-vdW-DF2": 823.0}, {"member": "Ir(acac)3", "note": "No temperature can be given in RPBE. Any metal from the precursor by itself grows at this compound face's rates, though it would soon cover the face, so such growth may be false. The precursor's carbon has no sink in the model's main runs, so any that stays shuts the face, and limits the growth by assumption. A lack of deposition by the precursor alone, or a window's upper end, is therefore no sign that it's stable. In the other limit, if its carbon can also become graphite with no barrier, which may be too easy, the precursor alone first goes on depositing at 250 °C in rev-vdW-DF2. Only bare C atoms and chains become graphite, so any other fragments can jam the face, and delay that by over 100 K.", "r²SCAN+rVV10": 598.0, "optB88-vdW": 623.0}, {"member": "IrCl(CO)3", "note": "Any metal from the precursor by itself grows at this compound face's rates, though it would soon cover the face, so such growth may be false. The precursor's carbon has no sink in the model's main runs, so any that stays shuts the face, and limits the growth by assumption. A lack of deposition by the precursor alone, or a window's upper end, is therefore no sign that it's stable. In the other limit, if its carbon can also become graphite with no barrier, which may be too easy, the precursor alone first goes on depositing at 325 °C in rev-vdW-DF2. Only bare C atoms and chains become graphite, so any other fragments can jam the face, and delay that by over 100 K. ", "rev-vdW-DF2": 598.0, "r²SCAN+rVV10": 623.0, "optB88-vdW": 623.0, "RPBE": 673.0}, {"member": "IrCp(CO)2", "note": "With shared crowding, 648 K. Any metal from the precursor by itself grows at this compound face's rates, though it would soon cover the face, so such growth may be false. As the precursor lands, a ligand already lets go of much of its hold on the metal, so its binding includes that, and its first barriers aren't those of the whole molecule. Whether a search finds such a form is partly chance, and can make similar precursors' binding differ by over 2 eV. The precursor's carbon has no sink in the model's main runs, so any that stays shuts the face, and limits the growth by assumption. A lack of deposition by the precursor alone, or a window's upper end, is therefore no sign that it's stable. In the other limit, if its carbon can also become graphite with no barrier, which may be too easy, the precursor alone first goes on depositing at 350 °C in rev-vdW-DF2. Only bare C atoms and chains become graphite, so any other fragments can jam the face, and delay that by over 100 K.", "rev-vdW-DF2": 623.0, "r²SCAN+rVV10": 673.0, "optB88-vdW": 623.0}]}, {"quantity": "the width of the film's window of self-limited growth up to 400 °C, in K (25 for each temperature in it)"}]}